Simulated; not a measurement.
{"property": "how strain changes a point defect's energies", "host": "monoclinic ZrO2", "formula": "ZrO2", "defect": "Ca on a site of Zr paired with an interstitial H", "symbol": "Ca_Zr–H_i", "method": "Plane-wave PAW DFT, in a supercell of 144 sites with one k-point away from Γ, Gaussian smearing of 0.01 eV and no symmetry, at 0 K and without vibrations, dispersion or spin–orbit coupling. Each charge starts from its own lowest site, structure and spin, which a search of many sites, rebonded shapes and random moves had found in r²SCAN and HSE06, without strain and with an older build. HSE06 relaxed the atoms to 0.005 eV/Å without strain, and to 0.01 at each strain of the series. DD-r²SCAN and r²SCAN each moved the atoms again, without strain. Each method has its own lattice and elastic constants, and its cutoff's middle is 510 eV in HSE06, 570 eV in DD-r²SCAN and 570 eV in r²SCAN. DD-r²SCAN is a dielectric-dependent global hybrid on r²SCAN, whose 20.6% of exact exchange is the inverse of r²SCAN's optical permittivity. Each relaxed cell was searched for lower electronic states. A strained one starts from the unstrained structure and magnetic order, so another form may come lower under strain. Dipoles come from the stress less the perfect supercell's, averaged over the defect's own symmetry. Charged formation energies have Kumagai and Oba's correction, with r²SCAN's static permittivity and its slope in the strain. Their dipoles take the band edge's own slope, in place of the program's estimated offset.", "known_error": "Against measurements, and as a share of their mean size, HSE06 missed the volumes of 12 dopants in Si, Ge, GaAs and diamond by 20% on average, the pressure shifts of 16 levels in Si, Ge, GaAs and InP by 19%, and the traceless dipoles of 6 defects in Si and diamond by 26%, with every clear sign right. Most of those levels' shifts are largely the band's own. No other host was checked, and so no oxide or nitride.", "definitions": "Strain and stress are positive in tension. The conventional cell's a lies along x and its b in the plane of x and y, and tensors are listed as xx, yy, zz, yz, xz and xy. The elastic dipole is minus the formation energy's slope in the strain, with the atoms' chemical potentials fixed. The relaxation volume is that energy's slope in the pressure, where 1 Å³ is 6.24 meV/GPa. It's the crystal's change of volume at a fixed number of sites. An atom's listed neighbours are only its nearest, and may leave out bonds that are over about a tenth longer. A charged defect's values depend on where its electrons go, and have the Fermi level tied to the valence band's top unless they name the conduction band. Where a strain splits either edge, dipoles and slopes take its mean, while the series takes the highest valence state and the lowest conduction one. Under biaxial strain the crystal is a film on the named plane with a free face, and under uniaxial stress a bar along the named direction with free sides, both by linear elasticity. The values hold only for the printed form and its copies under the host's symmetry. Any form on an unlike site or along an unlike bond wasn't strained, though it can lie close in energy and have slopes of the other sign.", "notes": ["At the charge -3: In the search this pair lay above its separated parts at every Fermi level, so it isn't bound, and would last only while they can't move.", "By the search it can also take the charge +1, at which it wasn't strained.", "At a biaxial strain of -2% in HSE06, the charge -3 may have changed its form, as an atom moved 0.57 Å.", "At a biaxial strain of -1% in HSE06, the charge -3 may have changed its form, as an atom moved 0.45 Å and its energy is 25 meV higher than the stresses account for."], "host_crystal": {"space_group": "P2_1/c", "a_b_c_Å": {"HSE06": [5.15, 5.197, 5.323], "DD-r²SCAN": [5.135, 5.199, 5.305], "r²SCAN": [5.153, 5.225, 5.33]}, "β_in_HSE06_degrees": 99.6, "volume_per_atom_Å3": {"HSE06": 11.71, "DD-r²SCAN": 11.65, "r²SCAN": 11.8}, "bulk_modulus_GPa": {"HSE06": 203, "DD-r²SCAN": 185, "r²SCAN": 176}, "elastic_constants_in_HSE06_GPa": {"C11": 344, "C12": 177, "C13": 107, "C15": 45, "C22": 393, "C23": 170, "C25": -6, "C33": 293, "C35": 1, "C44": 87, "C46": -10, "C55": 92, "C66": 130}, "band_gap_eV": {"HSE06": 5.3, "DD-r²SCAN": 6.02, "r²SCAN": 4.15}, "gap_under_pressure_meV_per_GPa": {"HSE06": -3.6, "DD-r²SCAN": 1.9, "r²SCAN": 0.8}, "dipole_to_add_per_unit_charge_for_the_conduction_band_in_HSE06_eV": [0.1, 3.7, -3.5, 0.0, -2.1, 0.0]}, "states": [{"charge": -1, "net_spin_μB": 0, "structure_in_HSE06": {"point_group_within_0.1_Å": "1", "in_words": "One Ca has 1 H at 2.19 Å and 7 O at 2.25 to 2.38 Å, and lies 0.19 Å from a site of Zr, which in the perfect crystal has 7 neighbours at a mean 2.15 Å. One H lies between the sites, with 1 O at 0.98 Å.", "nearest_atoms_Å": ["Ca -0.98 0.34 0.34", "H 0.99 -0.31 -0.37", "O 0.55 -1.18 -0.48", "O 1.08 1.22 0.52", "O -1.60 1.83 -1.23", "O -2.08 1.90 1.56", "O -2.55 -0.95 1.37", "O -0.05 -0.46 2.31", "O -1.98 -0.88 -1.44"]}, "Bader_charges_and_volumes_in_HSE06": "Ca +1.58 e and 10.3 Å³; H +0.60 e and 1.5 Å³; the perfect host's O -1.36 e and 12.7 Å³; the perfect host's Zr +2.73 e and 9.8 Å³", "elastic_dipole_eV": {"HSE06": [14.3, 9.1, 5.5, -0.6, -0.7, -3.5], "DD-r²SCAN": [14.7, 8.9, 6.6, -0.5, -0.8, -3.7], "r²SCAN": [13.9, 8.2, 6.1, -0.5, -0.7, -3.5]}, "relaxation_volume_Å3": {"HSE06": 7.6, "DD-r²SCAN": 8.9, "r²SCAN": 8.8}, "relaxation_volume_with_the_Fermi_level_at_the_conduction_band_Å3": {"HSE06": 8.2, "DD-r²SCAN": 8.6, "r²SCAN": 8.7}, "slopes_of_the_formation_energy": {"meV_per_%_of_biaxial_strain": {"(0 0 1)": {"HSE06": -185, "DD-r²SCAN": -172, "r²SCAN": -162}}, "meV_per_%_of_strain_under_uniaxial_stress": {"[1 0 0]": {"HSE06": -103, "DD-r²SCAN": -110, "r²SCAN": -105}}}}, {"charge": -3, "net_spin_μB": 0, "structure_in_HSE06": {"point_group_within_0.1_Å": "1", "in_words": "One Ca has 7 O at 2.22 to 2.43 Å, and lies on a site of Zr, which in the perfect crystal has 7 neighbours at a mean 2.15 Å. One H lies between the sites, with 2 Zr at 2.02 to 2.04 Å, 4 O at 2.21 to 2.26 Å and 1 Zr at 2.55 Å. One O has 2 Zr at 1.96 to 2.04 Å, 1 Ca at 2.23 Å and 1 H at 2.26 Å, and lies 0.55 Å from a site of O, which in the perfect crystal has 3 neighbours at a mean 2.08 Å.", "nearest_atoms_Å": ["Ca 1.46 -0.61 -0.12", "O -0.10 0.84 -0.78", "H -1.31 -0.17 0.85", "Zr -1.39 1.79 0.35", "Zr -1.85 -0.24 2.81", "Zr -0.93 -0.20 -2.33", "O -2.62 -1.81 1.55", "O -3.21 0.86 1.33", "O 0.26 -2.32 0.64", "O 2.21 0.91 1.40", "O -0.74 1.42 2.34", "O 0.65 -1.42 -2.12", "O 3.16 -1.86 -1.19", "O 2.72 0.96 -1.39", "O 2.69 -1.79 1.61", "Zr -3.62 -0.67 -0.09"]}, "Bader_charges_and_volumes_in_HSE06": "Ca +1.59 e and 10.6 Å³; H -0.52 e and 6.4 Å³; O -1.32 e and 12.7 Å³", "elastic_dipole_eV": {"HSE06": [22.0, 12.4, 5.9, 1.7, -1.3, 2.2], "DD-r²SCAN": [23.8, 11.6, 10.6, 1.9, -1.1, 2.4], "r²SCAN": [22.7, 10.9, 10.0, 1.8, -1.0, 2.3]}, "relaxation_volume_Å3": {"HSE06": 10.6, "DD-r²SCAN": 14.4, "r²SCAN": 14.3}, "relaxation_volume_with_the_Fermi_level_at_the_conduction_band_Å3": {"HSE06": 12.4, "DD-r²SCAN": 13.5, "r²SCAN": 14.0}, "slopes_of_the_formation_energy": {"meV_per_%_of_biaxial_strain": {"(0 0 1)": {"HSE06": -293, "DD-r²SCAN": -251, "r²SCAN": -239}}, "meV_per_%_of_strain_under_uniaxial_stress": {"[1 0 0]": {"HSE06": -170, "DD-r²SCAN": -191, "r²SCAN": -181}}}}], "levels": [{"transition": "(-1/-3)", "above_the_valence_band_eV": {"HSE06": 4.5, "DD-r²SCAN": 4.88, "r²SCAN": 3.68}, "growth_of_its_distance_from_the_valence_band_meV_per_GPa": {"HSE06": 9, "DD-r²SCAN": 17, "r²SCAN": 17}, "growth_of_its_distance_from_the_conduction_band_meV_per_GPa": {"HSE06": -13, "DD-r²SCAN": -15, "r²SCAN": -16}}], "agreement_of_the_methods": "Each of the defect's volumes and slopes has 3 methods. Of the 10 that aren't close to zero, they agree on every sign, and their range is a median 14% of the largest size. They agree on the order of the charges' volumes.", "series_in_HSE06": {"hydrostatic_pressure": {"volume_change_%": [-1.5, 0.0, 1.5], "pressure_GPa": [2.91, 0.0, -3.05], "band_gap_eV": [5.294, 5.296, 5.311], "charge_-1": {"change_in_formation_energy_meV": [151, 0, -144], "mean_distance_from_Ca_to_its_1_nearest_H_Å": [2.164, 2.192, 2.226], "mean_distance_from_H_to_its_1_nearest_O_Å": [0.988, 0.982, 0.977]}, "charge_-3": {"change_in_formation_energy_meV": [239, 0, -187], "mean_distance_from_Ca_to_its_7_nearest_O_Å": [2.304, 2.316, 2.33], "mean_distance_from_H_to_its_2_nearest_Zr_Å": [2.012, 2.027, 2.045]}, "(-1/-3)_above_the_valence_band_eV": [4.54, 4.496, 4.475]}, "biaxial_strain_on_(0 0 1)": {"strain_%": [-2.0, -1.0, 0.0, 1.0, 2.0], "stress_GPa": [-8.19, -4.09, 0.0, 3.97, 7.74], "volume_change_per_unit_strain": 1.05, "band_gap_eV": [5.553, 5.396, 5.296, 5.226, 5.17], "rise_of_the_valence_top_beyond_its_mean_slope_meV": [-42, -12, 0, -10, -36], "charge_-1": {"change_in_formation_energy_meV": [414, 197, 0, -177, -339], "mean_distance_from_Ca_to_its_1_nearest_H_Å": [2.187, 2.185, 2.192, 2.209, 2.23], "mean_distance_from_H_to_its_1_nearest_O_Å": [0.976, 0.98, 0.982, 0.982, 0.981]}, "charge_-3": {"change_in_formation_energy_meV": [519, 292, 0, -272, -516], "mean_distance_from_Ca_to_its_7_nearest_O_Å": [2.314, 2.311, 2.316, 2.324, 2.332], "mean_distance_from_H_to_its_2_nearest_Zr_Å": [2.331, 2.218, 2.027, 2.013, 2.004]}, "(-1/-3)_above_the_valence_band_eV": [4.548, 4.543, 4.496, 4.448, 4.408]}, "uniaxial_stress_along_[1 0 0]": {"strain_%": [-1.0, 0.0, 1.0], "stress_GPa": [-2.3, 0.0, 2.43], "volume_change_per_unit_strain": 0.47, "band_gap_eV": [5.296, 5.296, 5.285], "charge_-1": {"change_in_formation_energy_meV": [102, 0, -105], "mean_distance_from_Ca_to_its_1_nearest_H_Å": [2.183, 2.192, 2.202], "mean_distance_from_H_to_its_1_nearest_O_Å": [0.983, 0.982, 0.982]}, "charge_-3": {"change_in_formation_energy_meV": [173, 0, -172], "mean_distance_from_Ca_to_its_7_nearest_O_Å": [2.316, 2.316, 2.317], "mean_distance_from_H_to_its_2_nearest_Zr_Å": [2.026, 2.027, 2.026]}, "(-1/-3)_above_the_valence_band_eV": [4.532, 4.496, 4.462]}}, "run_times": ["HSE06 relaxation and search for lower states of the perfect supercell, in the DFT code (144 atoms): 37 s on one H200.", "HSE06 relaxation and search for lower states, in the DFT code, 2 runs (145 atoms): 33 to 34 s each on one H100.", "HSE06 relaxations and searches for lower states under strain of the perfect supercell, in the DFT code, 2 runs (144 atoms): 54 to 107 s each on one H100.", "HSE06 relaxations and searches for lower states under strain of the perfect supercell, in the DFT code (144 atoms): 51 s on one H200.", "HSE06 relaxations and searches for lower states under strain, in the DFT code, 2 runs (145 atoms): 208 to 227 s each on one H100.", "DD-r²SCAN relaxation and search for lower states of the perfect supercell, in the DFT code (144 atoms): 49 s on one H200.", "DD-r²SCAN relaxation and search for lower states, in the DFT code, 2 runs (145 atoms): 45 to 47 s each on one H100.", "r²SCAN relaxation and search for lower states of the perfect supercell, in the DFT code (144 atoms): 147 s on 8 vCPUs (AMD EPYC).", "r²SCAN relaxation and search for lower states, in the DFT code, 2 runs (145 atoms): 271 to 325 s each on 8 vCPUs (AMD EPYC 9755)."]}